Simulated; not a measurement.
{"formula": "LiRa2Fe2N3", "space_group": "C2/c", "property": "magnetic ground state among collinear orders", "method": {"name": "r²SCAN", "program": "dft", "known_error": "On insulators without a U in our tests, it told rightly whether a magnet has a net moment or is an antiferromagnet in 124 of 135, missed measured ordered moments by 0.4 μB on average, and gave an order to 9 of 22 that really have none."}, "notes": ["The moments are spins alone, and a site's is that within a sphere whose radius is about 0.4 of its atom's shortest bond.", "A label such as N2 counts that element's sites, in the structure's order.", "The values with spin–orbit coupling rest on a further run, with no atom moved and the spins started along c. All the others leave it out.", "Nearly all the compounds of Ra from which the hull is built are copies of like elements' compounds, so a missing competing phase is likelier than usual."], "caution": "Some of these results are doubtful; see the notes after them.", "values": {"magnetic_order": "antiferromagnetic", "kind_of_order_is_decided_in_this_method": true, "net_moment_μB_per_formula_unit": 0.0, "site_moments_μB": {"Fe": [2.54, -2.54], "N2": [0.04, -0.04]}, "with_spin_orbit": {"sizes_of_spin_moments_μB": {"Fe": 2.54}}, "without_it_on_the_same_k_points": {"sizes_of_spin_moments_μB": {"Fe": 2.54}}, "list_of_orders": [{"order": "the ground state's order (spins opposed in all of the Fe–Fe pairs at 2.44 Å, all at 2.83 Å, none at 4.95 Å and all at 5.49 Å)", "energy_meV_per_magnetic_atom": -455}, {"order": "spins opposed in all of the Fe–Fe pairs at 2.44 Å, all at 2.83 Å, all at 4.95 Å and half at 5.49 Å", "energy_meV_per_magnetic_atom": -452}, {"order": "spins opposed in all of the Fe–Fe pairs at 2.44 Å, all at 2.83 Å, none at 4.95 Å and none at 5.49 Å", "energy_meV_per_magnetic_atom": -452}, {"order": "spins opposed in all of the Fe–Fe pairs at 2.44 Å, none at 2.83 Å, none at 4.95 Å and half at 5.49 Å", "energy_meV_per_magnetic_atom": -254}, {"order": "parallel spins", "energy_meV_per_magnetic_atom": 0}]}, "structure": {"cell": {"a": 7.048, "b": 11.995, "c": 6.912, "beta": 92.13}, "sites": [["Li", "4e", 0, 0.1865, 0.25], ["Ra", "8f", 0.2469, 0.0715, 0.902], ["Fe", "8f", 0.1372, 0.2936, 0.6058], ["N", "4e", 0, 0.6048, 0.25], ["N", "8f", 0.135, 0.148, 0.4951]], "relaxed_in": "r²SCAN", "starting_structure": "a guess, made by putting other elements into another crystal's structure, with its cell estimated from like compounds, by learned potentials and a fit to DFT's volumes"}, "ground_state": {"method": "r²SCAN", "program": "dft", "energy_above_hull_meV_per_atom": 0}, "notes_on_the_results": {"notes": ["By their coarse meshes of k-points, the list's energies can be several meV off.", "Spins are opposed in all of the Fe–Fe pairs at 2.44 Å and in all at 2.83 Å. The spins form alternating (1 1 −1) layers, 2.0 to 2.6 Å apart.", "This is the lowest state found from 28 collinear starts. The list's distances and energies, per Fe, are from rougher runs with fewer k-points, on one structure close to the final one. With the two compared states relaxed and with the full k-points, this state lies 437 meV per Fe below parallel spins. The list leaves out further states, from −254 up. In the list, the states at −254 and 0 are metals.", "Parallel spins gain 10.1 meV per Fe when they are relaxed from the opposed order's symmetrised structure and larger moments. That shifts atoms by up to 0.08 Å, and the gain includes any tilts or other moves that come with it. The comparison of the orders is with that state.", "Without a U, the gap in r²SCAN of a compound with moments on an open d shell can be several times too narrow."]}}